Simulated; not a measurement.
{"formula": "Sc3NiPt2In3", "space_group": "P-62m", "property": "plasma frequency and Fermi velocity", "method": {"name": "r²SCAN", "program": "The DFT code and BoltzTraP2 26.3.1", "known_error": "In our tests on 28 metals, its plasma frequencies missed the measured ones by 13% in the median and were mostly too high, most of all in the magnets Fe and FeSn, at 1.7 and 2.6 times the measured."}, "notes": ["BoltzTraP2 interpolated the bands from 660 irreducible k-points. The sums over the Fermi surface are at 300 K, without spin–orbit coupling. The plasma frequency is Drude's, unscreened. All electrons are taken to have one mean free path λ, which isn't calculated. Correlations that make electrons heavier are left out."], "structure": {"cell": {"a": 7.531, "c": 3.413}, "sites": [["Sc", "3f", 0.4042, 0, 0], ["Ni", "1a", 0, 0, 0], ["Pt", "2d", "1/3", "2/3", 0.5], ["In", "3g", 0.7416, 0, 0.5]], "relaxed_in": "r²SCAN", "starting_structure": "a guess, made by putting other elements into another crystal's structure, and relaxing or resizing it with learned potentials"}, "values": {"plasma_frequency_eV": 3.89, "rms_fermi_velocity_1e5_m_per_s": 3.74, "resistivity_times_mean_free_path_1e-16_ohm_m2": 13.9, "lowest_plasma_frequency_eV": 3.03, "highest_plasma_frequency_eV": 5.2, "resistivity_times_mean_free_path_along_best_axis_1e-16_ohm_m2": 8.31, "resistivity_times_mean_free_path_along_worst_axis_1e-16_ohm_m2": 20.9}, "ground_state": {"method": "r²SCAN", "program": "dft", "energy_above_hull_meV_per_atom": 0, "magnetic_order": "none"}, "notes_on_the_results": {"notes": ["The plasma frequency is 3.03 eV in the ab plane and 5.20 along c, with a root mean square of 3.89. On their own k-mesh, these sums have 0.77 states per eV and atom at the Fermi level.", "The resistivity times λ is 20.9 × 10⁻¹⁶ Ω m² in the ab plane and 8.31 along c, with a harmonic mean of 13.9."]}, "run_times": {"this_property": ["r²SCAN single point with band energies, 2 runs (9 atoms, 324 k-points): 26 s (bands at 56 k-points) and 38 s (bands at 120 k-points) on 4 vCPUs (AMD EPYC).", "r²SCAN single point with band energies, 5 runs (9 atoms, 324 k-points): from 18 s (bands at 266 k-points) to 37 s (bands at 660 k-points) on 16 vCPUs (AMD EPYC), summing to 2.1 min.", "BoltzTraP2, band interpolation and Boltzmann transport, 4 runs (9 atoms, 6 bands): from 6 s (56 irreducible k-points) to 11 s (660 irreducible k-points) on 4 vCPUs (Intel Xeon), summing to 29 s.", "Together these used 40 vCPU-minutes."]}}